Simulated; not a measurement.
{"formula": "SrBi3", "space_group": "C2/m", "property": "orbital make-up of the electronic states", "method": {"name": "r²SCAN+rVV10, with Löwdin's projections of the states", "program": "our DFT code", "known_error": "In our tests on 61 crystals, our DFT code and VASP agreed within 0.05 eV on a centre and 1 point on a share nine times in ten, but another choice of orbitals often changes a share by 10 to 60% of itself, and typically moves a centre by 0.1 eV, or by 0.3 for an early metal's d and 0.7 for a metal's p."}, "notes": ["Our DFT code projects the states on free atoms' orbitals, made orthogonal by Löwdin's method, and our own script averages over energy, so counts and shares are approximate.", "A shell's centre is the mean energy of the middle 80% of its filled states, over all its element's atoms, and its marks are the means around their 10% and 90% points. Its count includes its share of the bonds, so a formally empty shell has one too.", "Energies are from the Fermi level, and states are counted down to −17 eV. A shell may have gaps between its marks, so its centre is a mean and needn't be a level. Weight in a distant band can pull a mark far out, and the centre too.", "Densities of states are of both spins, and are converged to about 5%, except beside narrow peaks and in dips. Those at the Fermi level are averaged over about 0.1 eV, so beside a steep edge they take in its tail.", "The rest of the states lies in shells that aren't named, such as most elements' outer s, or in no orbital, as between the atoms. Most metals' empty p shells aren't projected on, so their neighbours' counts and shares take in part of that weight.", "The empty d shell of Sr is projected on for the shares, and not for the counts.", "The d shell of Sr is wide enough to take in part of the neighbours' states, so its weight at the Fermi level can be too high.", "These states are calculated without spin–orbit coupling, which would split Bi 6p."], "values": {"filled_shells": {"Bi 6s": {"electrons_per_atom": 1.9, "centre_eV": -10.81, "lower_mark_eV": -12.6, "upper_mark_eV": -7.3}, "Bi 6p": {"electrons_per_atom": 3.5, "centre_eV": -2.43, "lower_mark_eV": -5.6, "upper_mark_eV": -0.8}}, "states_at_the_fermi_level_per_eV_per_atom": 0.24, "mean_states_per_eV_per_atom_in_ranges_from_the_fermi_level": {"−1.5 to 0 eV": 0.56, "−0.3 to 0 eV": 0.26, "0 to 0.3 eV": 0.26, "0 to 1.5 eV": 0.44}, "shares_at_the_fermi_level_percent": {"Bi 6p": 76, "Sr 4d": 13, "Bi 6s": 6, "the rest": 4}, "states_at_the_fermi_level_per_eV_per_atom_of_its_element": {"Sr 4d": 0.13, "Bi 6s": 0.02, "Bi 6p": 0.24}}, "structure": {"cell": {"a": 10.611, "b": 8.59, "c": 6.537, "beta": 111.62}, "sites": [["Sr", "4i", 0.1626, 0, 0.2998], ["Bi", "4i", 0.4685, 0, 0.7571], ["Bi", "8j", 0.1376, 0.208, 0.778]], "relaxed_in": "r²SCAN+rVV10", "starting_structure": "a guess, made by putting other elements into a structure that a learned potential had relaxed, and scaling its cell"}, "ground_state": {"method": "r²SCAN+rVV10", "program": "our DFT code", "energy_above_hull_meV_per_atom": 39, "magnetic_order": "none"}, "notes_on_the_results": {"notes": ["Within 1.5 eV of the Fermi level the density of states, per eV and atom and averaged over about 0.1 eV, is highest (0.90) at −1.10 eV. Within 1.5 eV of the Fermi level it is lowest (0.22) at −0.10 eV."]}, "run_times": {"this_property": ["Our DFT code, r²SCAN+rVV10 single point with density of states, 2 runs (8 atoms, 6×6×6 k-mesh, 1,100-point k-mesh for the density of states): 32 to 70 s each on 16 vCPUs.", "Of these, the runs added for the analysis of the shells (methods run: r²SCAN+rVV10) used 8.5 vCPU-minutes.", "Of these, the runs added for the analysis of the Fermi level (methods run: r²SCAN+rVV10) used 19 vCPU-minutes.", "A calculation may also rest on runs that weren't added for it."]}}